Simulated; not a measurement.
{"material": "Fm-3m RbH(100) on P6₃/mmc InGaO₃(11-20)", "family": "junctions of semiconductors and insulators", "design": {"substrate": "InGaO3", "film": "RbH", "fit": 1}, "method": "One abrupt interface between two stoichiometric slabs in vacuum, at 0 K, with the film strained to the substrate. Indices are on the axes of each space group's standard setting. Each crystal was relaxed beforehand in r²SCAN+rVV10 in VASP. The learned potential PET-MAD ranked its faces and endings, and with D3 chose the arrangement, and but for magnetic metals and some other magnets set the film's thinning and inner displacements and each slab's far face, which DFT holds as they are. r²SCAN+rVV10 in our DFT code (PAW, 480 eV, dipole correction) relaxed up to 6 Å on each side of the interface, and the same atoms of each slab alone, for up to three pairs of endings. The values are those of the pair with the highest work of separation less the cost of its two cuts, which is the potential's less what the bare slabs gain in DFT. Band edges are those of the unstrained bulk crystals in HSE06, plus any spin–orbit shift from r²SCAN in VASP, lined up by the atoms' potentials in each slab's middle, and followed to the interface along any field there.", "check_against_measurements": {"summary": "The valence offsets were compared with published measurements on 103 pairs, whatever face was measured, and the conduction offsets on 40, many of them derived from measured gaps. They were 0.91 and 0.93 eV off (root mean square). Half of the valence offsets were within 0.38 eV, but 19 missed by over 1 eV, and the worst by 3.9 eV. Sorted afterwards, those with a face that is said to be made neutral by a partly filled plane, or with a warning of a field, did no better than predicting no change, and those with a gap of over 6 eV were about 1.2 eV off. The work and the dipole are unchecked. About a fifth of the library was added after this comparison: most of its magnets, ordered alloys and semimetals, every crystal of over 24 atoms, and those with Pr, Nd or a noble gas.", "properties": {"valence offset": {"bar": "missed, with a mean error in a change of 0.92 eV, against a bar of 0.35 and 1.76 for predicting no change", "least_change_taken_as_resolved": "0.95 eV"}, "conduction offset": {"bar": "missed, with a mean error in a change of 0.70 eV, against a bar of 0.35 and 1.42 for predicting no change", "least_change_taken_as_resolved": "0.95 eV"}}}, "known_limit": "Our DFT code often warns that a k-mesh, which is shifted off Γ, lacks the crystal's symmetry. For 107 bulk crystals with that warning, the HSE06 gaps were within 0.1 eV of VASP's. Its effect on the slabs is untested.", "warnings": ["Nothing tests how far the two crystals would react in time, or whether this interface could be grown. Other faces, endings or oxygen contents can give very different values."], "substrate": {"formula": "InGaO3", "space_group": "P6_3/mmc", "lattice_lengths_A": [3.322, 3.322, 12.027], "face": "(11-20)", "cells_in_the_ending": 1, "outer_planes_before_relaxing": "In₂Ga₂O₆, In₂Ga₂O₆ at 1.7 Å", "on_the_relaxed_bare_face": "each element's outermost atom lies at a depth of 0.0 Å for O, 0.2 Å for In and 0.3 Å for Ga", "hse06_gap_eV": 3.3, "r2scan_rvv10_gap_without_spin_orbit_coupling_eV": 2.19, "spin_orbit_coupling_included": true, "bare_ionisation_energy_eV": 7.21, "bare_electron_affinity_eV": 3.91}, "film": {"formula": "RbH", "space_group": "Fm-3m", "lattice_lengths_A": [5.961, 5.961, 5.961], "face": "(100)", "cells_in_the_ending": 1, "outer_planes_before_relaxing": "RbH, RbH at 3.0 Å", "on_the_relaxed_bare_face": "each element's outermost atom lies at a depth of 0.0 Å for Rb and 0.1 Å for H", "note": "The lattice lengths are the unstrained crystal's, and the bare levels the strained film's.", "hse06_gap_eV": 3.9, "r2scan_rvv10_gap_without_spin_orbit_coupling_eV": 3.24, "spin_orbit_coupling_included": true, "bare_ionisation_energy_eV": 3.91, "bare_electron_affinity_eV": 0.01}, "fit": "4 cells of RbH(100) on 1 of InGaO₃(11-20), with [001] along [1-100], in 69.2 Å² and 166 atoms; the film is strained by +0.9% and −3.5% in the plane and +0.4% along its normal", "values": {"valence_offset_eV": 0.97, "conduction_offset_eV": 1.58, "work_of_separation_J_per_m2": 1.24, "shortest_distance_across_A": 1.85, "interface_dipole_eV": -2.33, "alignment": "staggered (type II), with the lower conduction edge in InGaO₃ and the higher valence edge in RbH"}, "standard_errors": {}, "definitions": {"valence_offset_eV": "The film's valence edge less the substrate's.", "conduction_offset_eV": "The film's conduction edge less the substrate's.", "work_of_separation_J_per_m2": "The energy to part the interface into two relaxed slabs, with the film still strained.", "shortest_distance_across_A": "The shortest distance between an atom of the substrate and one of the film.", "interface_dipole_eV": "How far joining raises the film's levels against the substrate's, from where a common vacuum level puts them."}, "search": ["the learned potential PET-MAD, with D3's dispersion, relaxed 32 placings, and has a work of separation of 1.24 J/m² for this one", "InGaO₃ ends, before relaxing and in one cell of its face, in In₂Ga₂O₆, In₂Ga₂O₆ at 1.7 Å", "RbH ends, before relaxing and in one cell of its face, in RbH, RbH at 3.0 Å"], "other_endings": [], "bonding": "shortest distance across 1.85 Å (H–In, the film's atom first); contacts within 1.17 times their covalent radii and 0.7 Å of both atoms' shortest: H–In 2.9 per nm² at 1.85 Å, Rb–O 8.7 per nm² at 2.66–2.78 Å", "structure": {"cell_A": [[5.753, 0.0, 0.0], [0.0, 12.027, 0.0], [0.0, 0.0, 50.4]], "symbols": "In In Ga Ga O O O O O O In In Ga Ga O O O O O O In In Ga Ga O O O O O O In In Ga Ga O O O O O O In In Ga Ga O O O O O O In In Ga Ga O O O O O O In In Ga Ga O O O O O O In In Ga Ga O O O O O O In In Ga Ga O O O O O O In In Ga Ga O O O O O O In In Ga Ga O O O O O O Rb H Rb H Rb H Rb H Rb H Rb H Rb H Rb H Rb H Rb H Rb H Rb H Rb H Rb H Rb H Rb H Rb H Rb H Rb H Rb H Rb H Rb H Rb H Rb H Rb H Rb H Rb H Rb H", "substrate_atoms": 110, "positions_from_the_learned_potential_A": [[5.73, 11.67, 6.77], [0.03, 5.65, 6.77], [4.19, 2.96, 6.85], [1.57, 8.97, 6.85], [0.24, 3.33, 6.67], [5.51, 9.35, 6.67], [4.14, 1.07, 6.62], [1.91, 10.85, 6.57], [1.61, 7.08, 6.62], [3.85, 4.84, 6.57], [2.87, 0.06, 8.19], [2.88, 6.08, 8.19], [1.09, 2.98, 8.3], [4.67, 9.0, 8.3], [2.98, 2.9, 8.32], [2.77, 8.91, 8.32], [0.97, 1.01, 8.21], [4.65, 10.97, 8.48], [4.79, 7.02, 8.21], [1.11, 4.96, 8.48], [5.74, 0.05, 9.98], [0.01, 6.07, 9.98], [3.88, 3.02, 10.0], [1.87, 9.03, 10.0], [0.05, 2.94, 9.94], [5.7, 8.95, 9.94], [3.82, 1.06, 9.99], [1.88, 10.99, 9.93], [1.93, 7.07, 9.99], [3.88, 4.97, 9.93], [2.88, 0.0, 11.62], [2.88, 6.01, 11.62], [0.96, 3.01, 11.62], [4.79, 9.02, 11.62], [2.88, 3.01, 11.62], [2.88, 9.02, 11.62], [0.96, 1.05, 11.62], [4.79, 10.98, 11.62], [4.79, 7.07, 11.62], [0.96, 4.96, 11.62], [5.75, 0.0, 13.28], [5.75, 6.01, 13.28], [3.84, 3.01, 13.28], [1.92, 9.02, 13.28], [5.75, 3.01, 13.28], [5.75, 9.02, 13.28], [3.84, 1.05, 13.28], [1.92, 10.98, 13.28], [1.92, 7.07, 13.28], [3.84, 4.96, 13.28], [2.88, 0.0, 14.94], [2.88, 6.01, 14.94], [0.96, 3.01, 14.94], [4.79, 9.02, 14.94], [2.88, 3.01, 14.94], [2.88, 9.02, 14.94], [0.96, 1.05, 14.94], [4.79, 10.98, 14.94], [4.79, 7.07, 14.94], [0.96, 4.96, 14.94], [5.75, 0.0, 16.6], [5.75, 6.01, 16.6], [3.84, 3.01, 16.6], [1.92, 9.02, 16.6], [5.75, 3.01, 16.6], [5.75, 9.02, 16.6], [3.84, 1.05, 16.6], [1.92, 10.98, 16.6], [1.92, 7.07, 16.6], [3.84, 4.96, 16.6], [2.88, 0.0, 18.26], [2.88, 6.01, 18.26], [0.96, 3.01, 18.26], [4.79, 9.02, 18.26], [2.88, 3.01, 18.26], [2.88, 9.02, 18.26], [0.96, 1.05, 18.26], [4.79, 10.98, 18.26], [4.79, 7.07, 18.26], [0.96, 4.96, 18.26], [0.0, 11.99, 19.92], [5.75, 5.98, 19.92], [3.86, 2.99, 19.86], [1.89, 9.0, 19.86], [0.03, 3.05, 19.94], [5.72, 9.07, 19.94], [3.86, 1.03, 19.95], [1.91, 10.98, 19.9], [1.89, 7.04, 19.96], [3.84, 4.96, 19.9], [2.87, 11.93, 21.66], [2.88, 5.92, 21.66], [1.0, 3.03, 21.58], [4.75, 9.04, 21.58], [2.87, 3.11, 21.46], [2.88, 9.12, 21.46], [1.05, 1.02, 21.51], [4.82, 11.03, 21.74], [4.71, 7.04, 21.51], [0.93, 5.02, 21.74], [5.74, 0.34, 23.22], [0.01, 6.35, 23.22], [4.0, 3.03, 22.98], [1.75, 9.04, 22.98], [0.09, 2.72, 23.18], [5.65, 8.74, 23.19], [3.69, 1.2, 23.27], [1.81, 10.87, 23.32], [2.06, 7.21, 23.27], [3.94, 4.86, 23.32], [5.71, 9.35, 43.83], [2.83, 9.34, 43.75], [2.85, 9.36, 40.84], [5.71, 9.35, 40.85], [5.71, 9.35, 37.85], [2.84, 9.35, 37.85], [2.84, 9.35, 34.86], [5.71, 9.35, 34.86], [5.71, 9.35, 31.86], [2.84, 9.35, 31.86], [2.81, 9.3, 28.91], [5.69, 9.37, 28.91], [5.62, 9.37, 25.77], [2.77, 9.09, 26.19], [5.71, 3.34, 43.83], [2.83, 3.33, 43.75], [2.85, 3.35, 40.84], [5.71, 3.34, 40.85], [5.71, 3.34, 37.85], [2.84, 3.34, 37.85], [2.84, 3.34, 34.86], [5.71, 3.34, 34.86], [5.71, 3.34, 31.86], [2.84, 3.34, 31.86], [2.88, 3.28, 28.91], [0.0, 3.35, 28.91], [0.09, 3.36, 25.77], [2.93, 3.08, 26.2], [2.84, 0.33, 43.83], [5.71, 0.32, 43.75], [5.72, 0.34, 40.84], [2.84, 0.33, 40.85], [2.84, 0.33, 37.85], [5.71, 0.33, 37.85], [5.71, 0.33, 34.86], [2.84, 0.33, 34.86], [2.84, 0.33, 31.86], [5.71, 0.33, 31.86], [5.71, 0.36, 28.88], [2.83, 0.25, 28.93], [2.82, 0.13, 25.56], [0.0, 0.22, 25.06], [2.84, 6.34, 43.83], [5.71, 6.34, 43.75], [5.72, 6.36, 40.84], [2.84, 6.35, 40.85], [2.84, 6.35, 37.85], [5.71, 6.35, 37.85], [5.71, 6.35, 34.86], [2.84, 6.35, 34.86], [2.84, 6.35, 31.86], [5.71, 6.35, 31.86], [5.73, 6.37, 28.89], [2.85, 6.26, 28.93], [2.91, 6.14, 25.56], [5.75, 6.23, 25.06]], "relaxed_positions_A": [[5.73, 11.67, 6.77], [0.03, 5.65, 6.77], [4.19, 2.96, 6.85], [1.57, 8.97, 6.85], [0.24, 3.33, 6.67], [5.51, 9.35, 6.67], [4.14, 1.07, 6.62], [1.91, 10.85, 6.57], [1.61, 7.08, 6.62], [3.85, 4.84, 6.57], [2.87, 0.06, 8.19], [2.88, 6.08, 8.19], [1.09, 2.98, 8.3], [4.67, 9.0, 8.3], [2.98, 2.9, 8.32], [2.77, 8.91, 8.32], [0.97, 1.01, 8.21], [4.65, 10.97, 8.48], [4.79, 7.02, 8.21], [1.11, 4.96, 8.48], [5.74, 0.05, 9.98], [0.01, 6.07, 9.98], [3.88, 3.02, 10.0], [1.87, 9.03, 10.0], [0.05, 2.94, 9.94], [5.7, 8.95, 9.94], [3.82, 1.06, 9.99], [1.88, 10.99, 9.93], [1.93, 7.07, 9.99], [3.88, 4.97, 9.93], [2.88, 0.0, 11.62], [2.88, 6.01, 11.62], [0.96, 3.01, 11.62], [4.79, 9.02, 11.62], [2.88, 3.01, 11.62], [2.88, 9.02, 11.62], [0.96, 1.05, 11.62], [4.79, 10.98, 11.62], [4.79, 7.07, 11.62], [0.96, 4.96, 11.62], [5.75, 0.0, 13.28], [5.75, 6.01, 13.28], [3.84, 3.01, 13.28], [1.92, 9.02, 13.28], [5.75, 3.01, 13.28], [5.75, 9.02, 13.28], [3.84, 1.05, 13.28], [1.92, 10.98, 13.28], [1.92, 7.07, 13.28], [3.84, 4.96, 13.28], [2.88, 0.0, 14.94], [2.88, 6.01, 14.94], [0.96, 3.01, 14.94], [4.79, 9.02, 14.94], [2.88, 3.01, 14.94], [2.88, 9.02, 14.94], [0.96, 1.05, 14.94], [4.79, 10.98, 14.94], [4.79, 7.07, 14.94], [0.96, 4.96, 14.94], [5.75, 0.0, 16.6], [5.75, 6.01, 16.6], [3.84, 3.01, 16.6], [1.92, 9.02, 16.6], [5.75, 3.01, 16.6], [5.75, 9.02, 16.6], [3.84, 1.05, 16.6], [1.92, 10.98, 16.6], [1.92, 7.07, 16.6], [3.84, 4.96, 16.6], [2.88, 0.0, 18.26], [2.88, 6.01, 18.26], [0.96, 3.01, 18.26], [4.79, 9.02, 18.26], [2.88, 3.01, 18.26], [2.88, 9.02, 18.26], [0.96, 1.05, 18.26], [4.79, 10.98, 18.26], [4.79, 7.07, 18.26], [0.96, 4.96, 18.26], [0.0, 11.99, 19.93], [5.75, 5.98, 19.93], [3.86, 2.99, 19.87], [1.89, 9.01, 19.87], [0.03, 3.06, 19.94], [5.73, 9.07, 19.94], [3.86, 1.03, 19.95], [1.91, 10.98, 19.89], [1.89, 7.05, 19.95], [3.84, 4.96, 19.89], [2.87, 11.93, 21.66], [2.88, 5.92, 21.66], [1.0, 3.02, 21.59], [4.75, 9.04, 21.59], [2.87, 3.12, 21.47], [2.88, 9.13, 21.47], [1.04, 1.03, 21.51], [4.83, 11.03, 21.73], [4.71, 7.04, 21.51], [0.92, 5.02, 21.73], [5.74, 0.33, 23.21], [0.01, 6.35, 23.21], [4.0, 3.03, 22.99], [1.75, 9.04, 22.99], [0.09, 2.74, 23.19], [5.66, 8.75, 23.19], [3.69, 1.2, 23.26], [1.81, 10.88, 23.3], [2.05, 7.21, 23.26], [3.94, 4.86, 23.3], [5.72, 9.3, 43.83], [2.84, 9.29, 43.75], [2.86, 9.31, 40.83], [5.72, 9.3, 40.85], [5.72, 9.3, 37.84], [2.85, 9.3, 37.84], [2.85, 9.3, 34.85], [5.72, 9.3, 34.85], [5.72, 9.3, 31.86], [2.85, 9.3, 31.86], [2.81, 9.27, 28.87], [5.68, 9.33, 28.89], [5.58, 9.34, 25.78], [2.71, 9.12, 26.08], [5.72, 3.29, 43.83], [2.84, 3.28, 43.75], [2.86, 3.3, 40.83], [5.72, 3.29, 40.85], [5.72, 3.29, 37.84], [2.85, 3.29, 37.84], [2.85, 3.29, 34.85], [5.72, 3.29, 34.85], [5.72, 3.29, 31.86], [2.85, 3.29, 31.86], [2.89, 3.26, 28.87], [0.02, 3.31, 28.89], [0.14, 3.33, 25.79], [3.01, 3.11, 26.09], [2.85, 0.28, 43.83], [5.72, 0.27, 43.75], [5.73, 0.29, 40.83], [2.85, 0.28, 40.85], [2.85, 0.28, 37.84], [5.72, 0.28, 37.84], [5.72, 0.28, 34.85], [2.85, 0.28, 34.85], [2.85, 0.28, 31.86], [5.72, 0.28, 31.86], [5.71, 0.3, 28.89], [2.84, 0.24, 28.87], [2.83, 0.11, 25.56], [-0.0, 0.22, 25.06], [2.85, 6.29, 43.83], [5.72, 6.29, 43.75], [5.73, 6.3, 40.83], [2.85, 6.29, 40.85], [2.85, 6.29, 37.84], [5.72, 6.29, 37.84], [5.72, 6.29, 34.85], [2.85, 6.29, 34.85], [2.85, 6.29, 31.86], [5.72, 6.29, 31.86], [5.74, 6.32, 28.89], [2.86, 6.25, 28.87], [2.91, 6.12, 25.56], [5.75, 6.24, 25.06]], "largest_force_eV_per_A": 0.069}, "run_times": ["structure search with the learned potential PET-MAD and D3 (166 atoms): 720 s on 16 vCPUs (AMD EPYC).", "r²SCAN+rVV10 potentials and edges of a bulk crystal in our DFT code, 2 runs (2 to 10 atoms): 5 to 6 s each on 16 vCPUs (AMD EPYC).", "HSE06 band edges of a bulk crystal in our DFT code, 2 runs (2 to 10 atoms): 5 to 8 s each on 16 vCPUs (AMD EPYC).", "r²SCAN+rVV10 relaxation of a slab in our DFT code, 3 runs (56 to 166 atoms): 27 to 506 s each on 16 vCPUs (AMD EPYC, Intel Xeon).", "r²SCAN+rVV10 single point of a slab in our DFT code, 3 runs (56 to 166 atoms): 20 to 177 s each on 16 vCPUs (AMD EPYC, Intel Xeon)."]}